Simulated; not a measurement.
{"formula": "Sr2MnPt7P3", "space_group": "I-4m2", "property": "Bader charges", "method": {"name": "r²SCAN, with Bader's analysis of the density", "program": "our DFT code", "known_error": "In our tests on over 100 crystals, our DFT code's and VASP's mean charges of an element differed by 0.01 e in the median, and by about 0.3 e at most, in perchlorates, where our DFT code's match a calculation with all the electrons."}, "notes": ["Sites are numbered by element in the order of the structure's list, and are given only where an element's atoms differ by 0.05 e or more.", "A Bader charge is not an oxidation state: in a salt it's usually smaller, and in an alloy it also counts how the atoms share the space.", "Our own script averages the atoms' charges, and gives any maximum of the density on a bond between two like atoms of a non-metal or metalloid to those atoms.", "Electrons between the atoms, as in an electride, count as an atom's unless the density has a maximum there.", "The values leave out spin–orbit coupling.", "The remaining notes are on the crystal's structure and ground state.", "r²SCAN can give a metal moments that are too large, or that the real one lacks, and can choose the wrong order."], "caution": "The crystal's structure or ground state is in some doubt; see the notes after the results.", "values": {"mean_charges_e": {"Sr": 1.41, "Mn": 1.13, "Pt": -0.5, "P": -0.15}, "charges_of_unlike_sites_e": {"Pt1": -0.45, "Pt2": -0.7, "Pt3": -0.41, "Pt4": -0.42, "P1": -0.29, "P2": -0.08}, "mean_basin_volumes_Å3": {"Sr": 15.8, "Mn": 10.3, "Pt": 20.0, "P": 15.1}}, "structure": {"cell": {"a": 4.1, "c": 26.996}, "sites": [["Sr", "4e", 0, 0, 0.1648], ["Mn", "2a", 0, 0, 0], ["Pt", "2b", 0, 0, 0.5], ["Pt", "4e", 0, 0, 0.2934], ["Pt", "4f", 0, 0.5, 0.0707], ["Pt", "4f", 0, 0.5, 0.5718], ["P", "2c", 0, 0.5, 0.25], ["P", "4e", 0, 0, 0.3804]], "relaxed_in": "r²SCAN", "starting_structure": "a guess, made by putting other elements into another crystal's structure, and relaxing or resizing it with learned potentials"}, "ground_state": {"method": "r²SCAN", "program": "our DFT code", "energy_above_hull_meV_per_atom": 0, "magnetic_order": "ferromagnetic", "kind_of_order_is_decided_in_this_method": false}, "notes_on_the_results": {"notes": ["The remaining notes are on the crystal's structure and ground state.", "The magnetic order is undecided, since the lowest states are too close to rank with confidence."]}, "run_times": {"this_property": ["Our DFT code, r²SCAN single point with Bader charges (13 atoms, 400 k-points, spin-polarised): 45 s on 16 vCPUs (AMD EPYC)."]}}